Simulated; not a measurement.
{"formula": "Cs3ScSb2", "space_group": "Ibam", "property": "band gap", "method": {"name": "HSE06, without phonons or spin–orbit coupling, but for the values that name the coupling", "program": "dft", "known_error": "In our tests on 150 semiconductors to which it gave 1 to 4 eV, HSE06 missed the measured gap by 0.3 eV on average, and was up to about 1 eV too narrow in ionic ones."}, "notes": ["The change that spin–orbit coupling makes to the gap is from HSE06 made self-consistent with it."], "structure": {"cell": {"a": 8.991, "b": 16.559, "c": 7.503}, "sites": [["Cs", "4a", 0, 0, 0.25], ["Cs", "8j", 0.2254, 0.3207, 0], ["Sc", "4b", 0.5, 0, 0.25], ["Sb", "8j", 0.1771, 0.592, 0]], "relaxed_in": "r²SCAN+rVV10", "starting_structure": "a guess, made by putting other elements into another crystal's structure, and relaxing or resizing it with learned potentials"}, "values": {"band_gap_eV": 1.32, "gap_type": "direct", "valence_top_at": "Γ", "conduction_bottom_at": "Γ", "least_direct_gap_eV": 1.32, "band_gap_with_spin_orbit_eV": 1.3, "least_direct_gap_with_spin_orbit_eV": 1.3}, "ground_state": {"method": "r²SCAN+rVV10", "program": "dft", "energy_above_hull_meV_per_atom": 0, "band_gap_eV": 0.99, "band_gap_with_spin_orbit_eV": 0.97, "magnetic_order": "none"}, "run_times": {"this_property": ["HSE06 single point with band energies (12 atoms, 32 k-points, bands at 2 k-points): 26 s on 32 vCPUs (Intel Xeon).", "HSE06 single point (12 atoms, 9 k-points): 10 s on 16 vCPUs (Intel Xeon).", "HSE06+SOC single point (12 atoms, 9 k-points): 91 s on 16 vCPUs (Intel Xeon).", "Together these used 41 vCPU-minutes."]}}